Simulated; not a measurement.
{"reaction": "Mo(N(CH3)2)4 + Si(NH2)4 → Mo(NHSi(NH2)3)(N(CH3)2)3 + HN(CH3)2", "site": "Si(NH2)4 stands for an amino group. The surface is silicon nitride.", "what": "Exchange. It breaks Mo–N and H–N, and makes Mo–N and H–N.", "about": "In area-selective deposition, unwanted growth often starts at a few sites or flaws of the surface that should stay bare. This is one first reaction at such a site, of a precursor, a fragment of one, an inhibitor, a co-reactant or a by-product. The second reactant is a small molecule that stands for one site of a surface, and its other groups only cap the bonds that would go on into the solid. It's free in the gas, so it lacks the solid's stiffness, crowding and neighbouring sites, and a cap that bends round and binds can set a value or a trend. Each molecule is taken as a monomer, though some dimerise, as many of Al's do. The entropies and rates are those of two free molecules, so they don't give a chance of sticking to a surface. The reaction was listed by rule, so the same pair may react faster in another way, and its molecules may never have been made. A complex may be held by a cap, and needn't be the lowest. Formulas show which atoms were joined at the start, and no multiple bonds.", "method": {"program": "PySCF 2.15.1, in Gaussian basis sets with density fitting. Elements beyond Kr have scalar-relativistic core potentials, and lighter ones no relativity.", "search": "The learned potential OrbMol-v2 searched each molecule's shapes, conformers and spins. It sought the path from random guesses with the bonds half made, and by drawing the free molecules together, and followed each saddle down on both sides. Isomers of one complex are taken to interconvert freely.", "structures": "The lowest few forms of each molecule and the lowest path's saddles were relaxed in ωB97X-D3(BJ), in def2-TZVP with def2-SVP on C and H. So were that path's intermediates, and the reactants' complex and the deepest one where the potential binds them by over 34 kJ/mol, in one whole spin. That functional also gave the harmonic vibrations (by finite differences), the dipoles, the Mayer bond orders and the Hirshfeld charges, whose free atoms are spherical, spin-restricted Hartree–Fock ones.", "energies": "Single points on those structures in def2-TZVPD, with no counterpoise correction. ωB97M-V is the main method, and each molecule has the spin that is lowest in it. Open shells are unrestricted, and so is a singlet saddle, pair's complex or molecule with a partly filled d shell, where ωB97X-D3(BJ) finds that lower. Those states were tested for stability only in that functional, from which the others start. The d⁰ molecules of Cr, Ru and Os were tested too, unless a doubt says otherwise, but are taken as open shells only where all four functionals prefer that by 8 kJ/mol or more, since exact exchange favours it. Other singlet molecules are restricted and untested. r²SCAN has no exact exchange, and usually puts barriers too low. Spin–orbit coupling is left out, but for the levels of free O, OH and halogen atoms, which are from separate first-order PBE0 runs in our DFT code.", "thermal_terms": "Ideal gases at 1 bar, of rigid rotors with unscaled harmonic vibrations, each in one conformer. The entropy of modes under about 100 cm⁻¹ is damped by Grimme's formula. All the methods share these terms.", "rates": "Transition-state theory from the free reactants over each saddle, with Eckart's tunnelling. That is in series with their meeting, as hard spheres 5 Å across, and with the products' parting, by detailed balance with such a meeting (or for a single product, with its falling apart at kT/h). They're forward rates, in the limit of high pressure, with any complex in a steady state. An error of 10 kJ/mol changes one eightfold at 300 °C. The shared entropies' error can be tenfold too, and isn't in the spread."}, "known_errors": ["Against measurements on small molecules, ωB97M-V missed three of our five marks. Its reaction enthalpies are off by 7 kJ/mol on average (8%) in 27 cases with no transition metal, which passed, and by 20 (24%) in 14 with one, which missed. Its 16 rates of abstraction are off threefold on average, which passed. Its 12 other rates are off twentyfold, and their changes between like cases by 106%, which missed. The worst are its only two of transition metals: Ti(NMe2)4 with NH3 is ten million times too slow, for no known reason, and Fe(CO)4 with H2, which changes spin, 20,000 times too fast. Its 20 activation energies are off by 7 kJ/mol (42%), which missed. In that order CCSD(T), which lacks that Ti case, is off by 6%, 16%, elevenfold, eightfold and 21%. Four more cases have no calculated rate. Nearly all the rates are of silanes and germanes, and none is of Mo, W, Ru, Rh or Ir, nor of an exchange between centres, a silylation, an addition to an oxo or a transfer of O.", "In 47 random cases with a rate, most of them small, a separate search from other random starts gave one over ten times higher in 1 (2%), by 300,000 times, and over ten times lower in 2.", "DFT refines only the potential's lowest saddle for a stage, unless that fails. ", "No site's model was checked against a measurement on a surface. So a small difference between two sites may be chance."], "molecules": {"Mo(N(CH3)2)4": {"spin": "singlet", "reacting_bonds": ["Mo–N 1.93 Å, order 0.96"], "charges_e": ["Mo +0.64"], "dipole_D": 0.0, "symmetry_number": 4}, "Si(NH2)4": {"spin": "singlet", "reacting_bonds": ["H–N 1.01 Å, order 0.95"], "dipole_D": 0.01, "symmetry_number": 4}, "Mo(NHSi(NH2)3)(N(CH3)2)3": {"spin": "singlet", "other_spins_over_it_kJ_mol": {"triplet": {"ωB97M-V": 7.3, "PW6B95-D3(BJ)": 10.6, "PBE0-D3(BJ)": 1.4, "r²SCAN-D4": -3.1}}, "reacting_bonds": ["Mo–N 2.01 Å, order 0.87"], "charges_e": ["Mo +0.63"], "dipole_D": 1.44, "symmetry_number": 1}, "HN(CH3)2": {"spin": "singlet", "reacting_bonds": ["H–N 1.01 Å, order 0.98"], "dipole_D": 1.07, "symmetry_number": 1}}, "reaction_enthalpy_at_298_K_kJ_mol": {"ωB97M-V": -4.7, "PW6B95-D3(BJ)": -9.4, "PBE0-D3(BJ)": 0.3, "r²SCAN-D4": 4.9, "range": "14.3 kJ/mol, of values near zero", "signs": "differ"}, "of_which_zero_point_kJ_mol": 5.4, "reaction_entropy_at_298_K_J_mol_K": 4.2, "ωB97M-V_reaction_free_energy_at_1_bar_kJ_mol": {"100 °C": -6.1, "200 °C": -6.2, "300 °C": -6.2, "400 °C": -6.1}, "paths": [{"whole_spin": "singlet", "tries": 224, "path": "The lowest found. A lower one may exist.", "stages": [{"saddle_between": "the reactants' complex and the products' complex, by descents on the potential, whose saddle is like this one", "imaginary_mode_cm-1": "1081i", "enthalpy_over_the_free_reactants_at_298_K_kJ_mol": {"ωB97M-V": 22.7, "PW6B95-D3(BJ)": 24.9, "PBE0-D3(BJ)": 34.2, "r²SCAN-D4": 28.4, "range": "11.5 kJ/mol, 42% of their mean size", "signs": "agree"}, "of_which_zero_point_kJ_mol": 1.5, "entropy_at_298_K_J_mol_K": -210.0, "parting": ["Mo–N 2.24 Å, order 0.51", "H–N 1.21 Å, order 0.53"], "forming": ["Mo–N 2.33 Å, order 0.40", "H–N 1.38 Å, order 0.34"], "other_bonds_between_the_two": ["Mo–N 2.38 Å, order 0.34"], "charge_on_the_first_reactants_atoms_e": -0.04, "structure_Å": "Mo 0.00 0.00 0.00; C 0.41 2.14 -2.14; H 0.68 3.18 -1.88; H 1.35 1.58 -2.20; H -0.04 2.17 -3.16; N -0.47 1.56 -1.15; C -1.66 2.36 -0.96; H -2.22 2.52 -1.91; H -2.34 1.88 -0.25; H -1.41 3.37 -0.58; C 2.96 -0.11 -0.55; H 3.72 0.69 -0.44; H 3.49 -1.07 -0.42; H 2.57 -0.07 -1.57; N 1.90 0.06 0.42; C 2.44 -0.01 1.77; H 3.19 0.80 1.93; H 1.65 0.11 2.52; H 2.96 -0.97 1.96; C 0.49 -3.19 -0.03; H 0.10 -3.29 -1.05; H 0.32 -4.17 0.46; H 1.59 -3.04 -0.10; N -0.18 -2.12 0.69; C -0.03 -2.33 2.12; H 1.03 -2.39 2.42; H -0.50 -3.29 2.44; H -0.49 -1.52 2.69; C -1.88 0.55 2.30; H -2.28 -0.42 1.95; H -1.71 0.47 3.39; H -2.66 1.32 2.15; N -0.66 0.88 1.59; C -0.13 2.15 2.05; H 0.13 2.11 3.13; H -0.87 2.97 1.93; H 0.77 2.41 1.48; N -2.09 -0.01 -3.44; H -2.97 -0.17 -3.90; H -1.92 0.97 -3.27; Si -1.55 -1.17 -2.30; N -2.02 -2.69 -2.93; H -2.27 -3.46 -2.33; H -1.86 -2.98 -3.88; N 0.22 -0.97 -2.17; H 0.75 -1.82 -2.22; H 0.59 -0.33 -2.86; N -1.98 -1.04 -0.65; H -1.38 -1.78 0.10; H -2.92 -0.78 -0.38"}], "lowest_complexes_found": [{"what": "the products' complex", "enthalpy_over_the_free_reactants_at_298_K_kJ_mol": {"ωB97M-V": -28.3, "PW6B95-D3(BJ)": -28.7, "PBE0-D3(BJ)": -24.3, "r²SCAN-D4": -18.0, "range": "10.7 kJ/mol, 43% of their mean size", "signs": "agree"}, "entropy_at_298_K_J_mol_K": -172.5, "parting": ["Mo–N 4.00 Å, order 0.02", "H–N 3.16 Å, order 0.00"], "forming": ["Mo–N 2.02 Å, order 0.81", "H–N 1.02 Å, order 0.91"], "other_bonds_between_the_two": ["Mo–N 2.34 Å, order 0.38"], "charge_on_the_first_reactants_atoms_e": 0.04}]}], "rates": {"°C": [100, 200, 300, 400], "log10_rate_constant_cm3_per_molecule_and_s": {"ωB97M-V": [-20.1, -19.3, -18.7, -18.3], "PW6B95-D3(BJ)": [-20.4, -19.6, -19.0, -18.5], "PBE0-D3(BJ)": [-21.8, -20.6, -19.8, -19.2], "r²SCAN-D4": [-20.9, -20.0, -19.3, -18.7], "range": [1.7, 1.3, 1.1, 0.9]}, "ωB97M-V_log10_chance_per_collision": [-10.6, -9.8, -9.3, -8.8], "ωB97M-V_limited_at_300_°C_by": "a saddle", "ωB97M-V_tunnelling_factor_at_the_highest_saddle": [2.2, 1.6, 1.4, 1.3]}, "doubts": ["Some of these results are doubtful; see the notes after them."], "notes_on_the_results": {"doubts": ["In the product the new group has bent back and binds the metal again (Mo–N 2.43 Å, order 0.30), which lowers its enthalpy and entropy. A surface may not allow that, unless it's by a neighbouring group of the site itself.", "The highest saddle is also held by another of the model's groups (Mo–N 2.38 Å, order 0.34). Unless that is a neighbouring group of the site itself, a surface may not offer it, so the saddle may lie too low.", "Mo(NHSi(NH2)3)(N(CH3)2)3 is lower as a triplet in r²SCAN-D4 (3 kJ/mol), but every method's values are for the singlet."]}, "run_times": ["search over shapes, conformers and spins, with the learned potential OrbMol-v2, 2 runs (37 to 40 atoms): 236 to 547 s each on 16 vCPUs (AMD EPYC).", "ωB97X-D3(BJ) relaxations and vibrations, and single points in four functionals, in PySCF (37 atoms): 9,004 s on 16 vCPUs (AMD EPYC).", "search over shapes, conformers and spins, with the learned potential OrbMol-v2, 2 runs (10 to 13 atoms): 25 to 44 s each on 4 vCPUs (AMD EPYC).", "ωB97X-D3(BJ) relaxations and vibrations, and single points in four functionals, in PySCF (13 atoms): 249 s on 8 vCPUs (AMD EPYC).", "ωB97X-D3(BJ) relaxations and vibrations, and single points in four functionals, in PySCF (40 atoms): 12,278 s on 32 vCPUs (AMD EPYC).", "ωB97X-D3(BJ) relaxations and vibrations, and single points in four functionals, in PySCF (10 atoms): 95 s on 4 vCPUs (AMD EPYC).", "search for a reaction's path, with the learned potential OrbMol-v2 (50 atoms): 3,477 s on 16 vCPUs (AMD EPYC).", "ωB97X-D3(BJ) saddle search and vibrations, and single points in four functionals, in PySCF (50 atoms): 32,711 s on 32 vCPUs (AMD EPYC).", "ωB97X-D3(BJ) relaxation of a complex, its vibrations, and single points in four functionals, in PySCF (50 atoms): 27,760 s on 32 vCPUs (AMD EPYC).", "search for a reaction's path, with the learned potential OrbMol-v2 (50 atoms): 2,107 s on 32 vCPUs (AMD EPYC)."]}